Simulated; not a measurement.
{"formula": "Ta6NbRu", "space_group": "I4/mmm", "property": "orbital make-up of the electronic states", "method": {"name": "r²SCAN, with Löwdin's projections of the states", "program": "our DFT code", "known_error": "In our tests on 61 crystals, our DFT code and VASP agreed within 0.05 eV on a centre and 1 point on a share nine times in ten, but another choice of orbitals often changes a share by 10 to 60% of itself, and typically moves a centre by 0.1 eV, or by 0.3 for an early metal's d and 0.7 for a metal's p."}, "notes": ["Our DFT code projects the states on free atoms' orbitals, made orthogonal by Löwdin's method, and our own script averages over energy, so counts and shares are approximate.", "A shell's centre is the mean energy of the middle 80% of its filled states, over all its element's atoms, and its marks are the means around their 10% and 90% points. Its count includes its share of the bonds, so a formally empty shell has one too.", "Energies are from the Fermi level, and states are counted down to −12 eV, or −17 for Ta 5d and Nb 4d. A shell may have gaps between its marks, so its centre is a mean and needn't be a level. Weight in a distant band can pull a mark far out, and the centre too.", "Densities of states are of both spins, and are converged to about 5%, except beside narrow peaks and in dips. Those at the Fermi level are averaged over about 0.1 eV, so beside a steep edge they take in its tail.", "The rest of the states lies in shells that aren't named, such as most elements' outer s, or in no orbital, as between the atoms. Most metals' empty p shells aren't projected on, so their neighbours' counts and shares take in part of that weight.", "These states are calculated without spin–orbit coupling, which would split Ta 5d."], "structure": {"cell": {"a": 4.586, "c": 13.151}, "sites": [["Ta", "4e", 0, 0, 0.2471], ["Ta", "8g", 0, 0.5, 0.1211], ["Nb", "2a", 0, 0, 0], ["Ru", "2b", 0, 0, 0.5]], "relaxed_in": "r²SCAN", "starting_structure": "a guess, made by putting other elements into another crystal's structure, and relaxing or resizing it with learned potentials"}, "values": {"filled_shells": {"Ta 5d": {"electrons_per_atom": 4.0, "centre_eV": -1.93, "lower_mark_eV": -4.0, "upper_mark_eV": -0.4}, "Nb 4d": {"electrons_per_atom": 4.5, "centre_eV": -1.81, "lower_mark_eV": -4.1, "upper_mark_eV": -0.3}, "Ru 4d": {"electrons_per_atom": 7.2, "centre_eV": -2.75, "lower_mark_eV": -4.1, "upper_mark_eV": -1.1}}, "states_at_the_fermi_level_per_eV_per_atom": 0.85, "mean_states_per_eV_per_atom_in_ranges_from_the_fermi_level": {"−1.5 to 0 eV": 1.27, "−0.3 to 0 eV": 0.99, "0 to 0.3 eV": 0.68, "0 to 1.5 eV": 0.57}, "shares_at_the_fermi_level_percent": {"Ta 5d": 63, "Nb 4d": 17, "Ru 4d": 5, "the rest": 16}, "states_at_the_fermi_level_per_eV_per_atom_of_its_element": {"Ta 5d": 0.71, "Nb 4d": 1.13, "Ru 4d": 0.35}}, "ground_state": {"method": "r²SCAN", "program": "our DFT code", "energy_above_hull_meV_per_atom": 7, "magnetic_order": "none"}, "notes_on_the_results": {"notes": ["Within 1.5 eV of the Fermi level the density of states, per eV and atom and averaged over about 0.1 eV, is highest (1.63) at −0.50 eV. It stays above half of that from −2.83 to +0.03 eV, which reaches beyond those 1.5 eV. Within 1.5 eV of the Fermi level it is lowest (0.42) at +0.60 eV."]}, "run_times": {"this_property": ["Our DFT code, r²SCAN single point with density of states (8 atoms, 8×8×8 k-mesh, 15×15×15 k-mesh for the density of states): 24 s on 16 vCPUs (AMD EPYC)."]}}